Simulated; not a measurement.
{"reaction": "Ir(acac)(cod) + SiHCl3 → Ir(SiCl3)(cod) + Hacac", "what": "Silylation in the gas: the SiCl3 of SiHCl3 takes the place of acac on Ir, and that leaves with its H.", "abbreviations": {"Hacac": "acetylacetone (enol), C5H8O2", "acac": "acetylacetonate, C5H7O2", "cod": "1,5-cyclooctadiene, C8H12"}, "about": "One reaction of two uncharged molecules in the gas. The first is a precursor for atomic layer or chemical vapour deposition, a fragment of one or the product of its earlier exchanges, and the other a co-reactant, etchant, by-product or radical that it may meet. Such reactions run where doses overlap, and are only analogues of those on a surface. The reaction was listed by rule, so the same pair may react faster in another way, and its molecules may never have been made. Each is taken as a monomer, though some, such as BH3 and many of Al's, dimerise. Formulas show which atoms are joined, and no multiple bonds.", "method": {"program": "PySCF 2.15.1, in Gaussian basis sets with density fitting. Elements beyond Kr have scalar-relativistic core potentials, and lighter ones no relativity.", "search": "The learned potential OrbMol-v2 searched each molecule's shapes, conformers and spins. It sought the path from random guesses with the bonds half made, and by drawing the free molecules together, and followed each saddle down on both sides. Isomers of one complex are taken to interconvert freely.", "structures": "The lowest few forms of each molecule and the lowest path's saddles were relaxed in ωB97X-D3(BJ), in def2-TZVP with def2-SVP on C and H. So were that path's intermediates, and the reactants' complex and the deepest one where the potential binds them by over 34 kJ/mol, in one whole spin. That functional also gave the harmonic vibrations (by finite differences), the dipoles, the Mayer bond orders and the Hirshfeld charges, whose free atoms are spherical, spin-restricted Hartree–Fock ones.", "energies": "Single points on those structures in def2-TZVPD, with no counterpoise correction. ωB97M-V is the main method, and each molecule has the spin that is lowest in it. Open shells are unrestricted, and so is a singlet saddle, pair's complex or molecule with a partly filled d shell, where ωB97X-D3(BJ) finds that lower. Those states were tested for stability only in that functional, from which the others start. The d⁰ molecules of Cr, Ru and Os were tested too, unless a doubt says otherwise, but are taken as open shells only where all four functionals prefer that by 8 kJ/mol or more, since exact exchange favours it. Other singlet molecules are restricted and untested. r²SCAN has no exact exchange, and usually puts barriers too low. Spin–orbit coupling is left out, but for the levels of free O, OH and halogen atoms, which are from separate first-order PBE0 runs in our DFT code.", "thermal_terms": "Ideal gases at 1 bar, of rigid rotors with unscaled harmonic vibrations, each in one conformer. The entropy of modes under about 100 cm⁻¹ is damped by Grimme's formula. All the methods share these terms.", "rates": "Transition-state theory from the free reactants over each saddle, with Eckart's tunnelling. That is in series with their meeting, as hard spheres 5 Å across, and with the products' parting, by detailed balance with such a meeting (or for a single product, with its falling apart at kT/h). They're forward rates, in the limit of high pressure, with any complex in a steady state. An error of 10 kJ/mol changes one eightfold at 300 °C. The shared entropies' error can be tenfold too, and isn't in the spread."}, "known_errors": ["Against measurements on small molecules, ωB97M-V missed three of our five marks. Its reaction enthalpies are off by 7 kJ/mol on average (8%) in 27 cases with no transition metal, which passed, and by 20 (24%) in 14 with one, which missed. Its 16 rates of abstraction are off threefold on average, which passed. Its 12 other rates are off twentyfold, and their changes between like cases by 106%, which missed. The worst are its only two of transition metals: Ti(NMe2)4 with NH3 is ten million times too slow, for no known reason, and Fe(CO)4 with H2, which changes spin, 20,000 times too fast. Its 20 activation energies are off by 7 kJ/mol (42%), which missed. In that order CCSD(T), which lacks that Ti case, is off by 6%, 16%, elevenfold, eightfold and 21%. Four more cases have no calculated rate. Nearly all the rates are of silanes and germanes, and none is of Mo, W, Ru, Rh or Ir, nor of an exchange between centres, a silylation, an addition to an oxo or a transfer of O.", "In 47 random cases with a rate, most of them small, a separate search from other random starts gave one over ten times higher in 1 (2%), by 300,000 times, and over ten times lower in 2.", "DFT refines only the potential's lowest saddle for a stage, unless that fails. "], "molecules": {"Ir(acac)(cod)": {"spin": "singlet", "reacting_bonds": ["Ir–O 2.06 Å, order 0.44; summed over that group's 2 donor atoms, 0.87"], "charges_e": ["Ir +0.20"], "dipole_D": 1.87, "symmetry_number": 2}, "SiHCl3": {"spin": "singlet", "reacting_bonds": ["H–Si 1.47 Å, order 0.94"], "dipole_D": 0.83, "symmetry_number": 3}, "Ir(SiCl3)(cod)": {"spin": "singlet", "reacting_bonds": ["Ir–Si 2.28 Å, order 0.94"], "charges_e": ["Ir +0.01"], "dipole_D": 4.26, "symmetry_number": 1}, "Hacac": {"spin": "singlet", "reacting_bonds": ["H–O 1.01 Å, order 0.86"], "dipole_D": 3.23, "symmetry_number": 1}}, "reaction_enthalpy_at_298_K_kJ_mol": {"ωB97M-V": 95.3, "PW6B95-D3(BJ)": 83.0, "PBE0-D3(BJ)": 79.2, "r²SCAN-D4": 93.3, "range": "16.1 kJ/mol, 18% of their mean size", "signs": "agree"}, "of_which_zero_point_kJ_mol": 1.9, "reaction_entropy_at_298_K_J_mol_K": 35.1, "ωB97M-V_reaction_free_energy_at_1_bar_kJ_mol": {"100 °C": 82.6, "200 °C": 79.6, "300 °C": 76.7, "400 °C": 73.9}, "paths": [{"whole_spin": "singlet", "tries": 208, "path": "The lowest found. A lower one may exist.", "stages": [{"imaginary_mode_cm-1": "99i", "enthalpy_over_the_free_reactants_at_298_K_kJ_mol": {"ωB97M-V": 16.9, "PW6B95-D3(BJ)": 14.9, "PBE0-D3(BJ)": 12.8, "r²SCAN-D4": 16.2, "range": "4.1 kJ/mol, 27% of their mean size", "signs": "agree"}, "of_which_zero_point_kJ_mol": 2.8, "entropy_at_298_K_J_mol_K": -187.3, "parting": ["Ir–O 2.05 Å, order 0.46; summed over that group's 2 donor atoms, 0.83", "H–Si 1.49 Å, order 0.80"], "forming": ["Ir–Si 2.95 Å, order 0.18", "H–O 2.33 Å, order 0.00"], "other_bonds_between_the_two": ["Ir–H 1.97 Å, order 0.15"], "charge_on_the_first_reactants_atoms_e": -0.01, "structure_Å": "Ir 0.00 0.00 0.00; C -3.96 2.00 0.25; H -3.59 2.97 0.61; H -4.75 2.15 -0.49; H -4.37 1.46 1.12; C -2.79 1.20 -0.30; O -1.80 1.09 0.48; C -2.89 0.65 -1.59; H -3.83 0.81 -2.12; C -1.90 -0.03 -2.31; C -2.18 -0.49 -3.71; H -1.42 -0.08 -4.39; H -2.08 -1.59 -3.75; H -3.18 -0.21 -4.06; O -0.72 -0.32 -1.90; C 0.75 -0.49 1.92; H -0.06 -0.87 2.54; C 0.80 0.92 1.73; H -0.02 1.50 2.18; C 2.10 1.67 1.49; H 2.06 2.64 2.01; H 2.94 1.11 1.95; C 2.34 1.89 -0.01; H 3.42 1.98 -0.24; H 1.88 2.84 -0.32; C 1.71 0.79 -0.83; H 1.50 1.07 -1.88; C 1.88 -0.63 -0.60; H 1.83 -1.26 -1.49; C 2.77 -1.18 0.52; H 3.61 -0.50 0.70; H 3.21 -2.13 0.20; C 1.96 -1.40 1.82; H 1.60 -2.44 1.84; H 2.60 -1.28 2.71; Cl -2.96 -3.16 -0.83; Si -1.27 -2.66 0.19; H -1.48 -1.22 0.46; Cl -1.30 -3.53 2.03; Cl 0.26 -3.51 -0.84"}, {"saddle_between": "an intermediate that of the reacting bonds has only the old Ir–O and the new Ir–Si and the products' complex, by descents on the potential, whose saddle is like this one", "imaginary_mode_cm-1": "86i", "enthalpy_over_the_free_reactants_at_298_K_kJ_mol": {"ωB97M-V": 31.9, "PW6B95-D3(BJ)": 32.0, "PBE0-D3(BJ)": 20.0, "r²SCAN-D4": 18.2, "range": "13.8 kJ/mol, 54% of their mean size", "signs": "agree"}, "of_which_zero_point_kJ_mol": -1.7, "entropy_at_298_K_J_mol_K": -173.5, "parting": ["Ir–O 2.01 Å, order 0.51; summed over that group's 2 donor atoms, 0.60", "H–Si 2.62 Å, order 0.05"], "forming": ["Ir–Si 2.29 Å, order 0.94", "H–O 1.72 Å, order 0.04"], "other_bonds_between_the_two": ["Ir–H 1.54 Å, order 0.85"], "charge_on_the_first_reactants_atoms_e": 0.15, "structure_Å": "Ir 0.00 0.00 0.00; C -4.76 1.70 1.25; H -4.61 2.06 2.28; H -5.31 2.45 0.66; H -5.37 0.78 1.28; C -3.41 1.38 0.62; O -2.42 1.35 1.37; C -3.45 1.13 -0.80; H -4.45 1.19 -1.24; C -2.46 0.79 -1.70; C -2.82 0.55 -3.14; H -2.16 1.15 -3.79; H -2.62 -0.51 -3.37; H -3.87 0.78 -3.36; O -1.18 0.66 -1.48; C 0.54 2.25 0.40; H -0.35 2.73 -0.02; C 1.47 1.76 -0.47; H 1.27 1.88 -1.54; C 2.87 1.30 -0.09; H 3.56 1.58 -0.90; H 3.21 1.85 0.79; C 2.96 -0.22 0.14; H 3.88 -0.47 0.69; H 3.05 -0.73 -0.84; C 1.76 -0.82 0.85; H 1.75 -1.92 0.83; C 1.01 -0.21 1.88; H 0.45 -0.89 2.52; C 1.36 1.13 2.55; H 2.45 1.25 2.56; H 1.05 1.07 3.60; C 0.68 2.35 1.90; H -0.34 2.45 2.31; H 1.22 3.27 2.17; Cl -2.95 -2.28 -0.37; Si -0.94 -2.08 0.01; H -1.08 0.32 1.05; Cl -0.64 -3.25 1.70; Cl 0.01 -3.11 -1.52"}], "lowest_complexes_found": [{"what": "an intermediate that of the reacting bonds has only the old Ir–O and the new Ir–Si", "enthalpy_over_the_free_reactants_at_298_K_kJ_mol": {"ωB97M-V": -94.2, "PW6B95-D3(BJ)": -80.7, "PBE0-D3(BJ)": -86.5, "r²SCAN-D4": -88.5, "range": "13.5 kJ/mol, 15% of their mean size", "signs": "agree"}, "entropy_at_298_K_J_mol_K": -183.1, "parting": ["Ir–O 2.06 Å, order 0.45; summed over that group's 2 donor atoms, 0.81", "H–Si 2.56 Å, order 0.07"], "forming": ["Ir–Si 2.31 Å, order 0.91", "H–O 2.46 Å, order 0.00"], "other_bonds_between_the_two": ["Ir–H 1.57 Å, order 0.85"], "charge_on_the_first_reactants_atoms_e": 0.23}]}], "rates": {"°C": [100, 200, 300, 400], "log10_rate_constant_cm3_per_molecule_and_s": {"ωB97M-V": [-21.2, -19.2, -18.5, -18.0], "PW6B95-D3(BJ)": [-20.2, -19.1, -18.4, -18.0], "PBE0-D3(BJ)": [-19.1, -18.0, -17.7, -17.4], "r²SCAN-D4": [-20.9, -18.5, -17.8, -17.6], "range": [2.1, 1.2, 0.8, 0.6]}, "ωB97M-V_log10_chance_per_collision": [-11.6, -9.6, -8.9, -8.5], "ωB97M-V_limited_at_300_°C_by": "a saddle", "ωB97M-V_tunnelling_factor_at_the_highest_saddle": [1.0, 1.0, 1.0, 1.0]}, "notes_on_the_results": {"doubts": ["In the product an atom bridges the metal and a Si (Si–Cl 2.25 Å, order 0.77), which its formula doesn't show."]}, "run_times": ["search over shapes, conformers and spins, with the learned potential OrbMol-v2, 2 runs (25 to 35 atoms): 75 to 185 s each on 16 vCPUs (AMD EPYC).", "ωB97X-D3(BJ) relaxations and vibrations, and single points in four functionals, in PySCF, 2 runs (25 to 35 atoms): 3,684 to 6,619 s each on 16 vCPUs (AMD EPYC).", "search over shapes, conformers and spins, with the learned potential OrbMol-v2, 2 runs (5 to 15 atoms): 15 to 67 s each on 4 vCPUs (AMD EPYC).", "ωB97X-D3(BJ) relaxations and vibrations, and single points in four functionals, in PySCF, 2 runs (5 to 15 atoms): 83 to 399 s each on 8 vCPUs (AMD EPYC, Intel Xeon).", "search for a reaction's path, with the learned potential OrbMol-v2, 2 runs (40 atoms): 2,983 to 3,347 s each on 16 vCPUs (AMD EPYC).", "ωB97X-D3(BJ) saddle search and vibrations, and single points in four functionals, in PySCF, 2 runs (40 atoms): 9,009 to 9,254 s each on 32 vCPUs (AMD EPYC).", "ωB97X-D3(BJ) relaxation of a complex, its vibrations, and single points in four functionals, in PySCF (40 atoms): 15,981 s on 32 vCPUs (AMD EPYC)."]}